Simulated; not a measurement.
{"series": "Adsorption of H2S and the thiols, RSH, on β-Si₃N₄(0001) with 6.0 F and 6.0 NH per nm²", "what_changes": "the group R", "about": "These values are gathered from the members' own records, and the series may have further members that aren't given here. A pair of members is compared in the methods that have both. The methods disagree on it if two put it in opposite orders, each by more than any stated margin, and it's otherwise too close to tell if one is within that margin. Signs are counted likewise. A percentage is null where the mean size is within the margin. Agreement between methods doesn't show that they're right.", "quantities": [{"quantity": "adsorption energy, in eV", "methods_and_checks": ["Plane-wave PAW DFT, with one adsorbate in a periodic slab's cell. A learned potential proposed the poses, r²SCAN+rVV10 relaxed the best, and the other functionals took its lowest structure, which they relaxed again on metals and left as it was elsewhere, so another form may be lower in them. Each value is for the lowest structure found in which the adsorbate stays whole, counted from the clean slab and the free adsorbate, and is negative for binding. A member that reacted in every start, or in effect in its lowest structure, is missing. Reactions weren't searched for and no barrier was calculated, so a member with no remark on a lower product may be only metastable too. Members can also differ in their cell, as each one's coverage shows, and unlike surfaces in their slab's thickness and in how fully they're ended."], "members": [{"member": "H2S", "note": "0.7 per nm²; no bond to the surface; its class is unchecked against measurements", "r²SCAN+rVV10": -0.3, "rev-vdW-DF2": -0.27, "RPBE-D3": -0.28, "HSE06-D3": -0.33, "ωB97M-V": -0.31}, {"member": "MeSH", "note": "0.7 per nm²; hydrogen-bonded; its class is unchecked against measurements", "r²SCAN+rVV10": -0.45, "rev-vdW-DF2": -0.39, "RPBE-D3": -0.41, "HSE06-D3": -0.47, "ωB97M-V": -0.46}, {"member": "EtSH", "note": "0.7 per nm²; hydrogen-bonded; its class is unchecked against measurements", "r²SCAN+rVV10": -0.47, "rev-vdW-DF2": -0.4, "RPBE-D3": -0.43, "HSE06-D3": -0.5, "ωB97M-V": -0.48}, {"member": "BuSH", "note": "0.7 per nm²; hydrogen-bonded; its class is unchecked against measurements", "r²SCAN+rVV10": -0.56, "rev-vdW-DF2": -0.48, "RPBE-D3": -0.5, "HSE06-D3": -0.59, "ωB97M-V": -0.59}, {"member": "HexSH", "note": "0.7 per nm²; hydrogen-bonded; its class is unchecked against measurements", "r²SCAN+rVV10": -0.67, "rev-vdW-DF2": -0.58, "RPBE-D3": -0.61, "HSE06-D3": -0.72, "ωB97M-V": -0.71}, {"member": "PhSH", "note": "0.7 per nm²; hydrogen-bonded; its class is unchecked against measurements", "r²SCAN+rVV10": -0.55, "rev-vdW-DF2": -0.48, "RPBE-D3": -0.51, "HSE06-D3": -0.63, "ωB97M-V": -0.58}], "agreement": {"margin": 0.05, "all methods": {"on_each_member's_sign": {"agree": 6, "disagree": 0}, "on_each_pair's_order": {"agree": 13, "disagree": 0, "too_close_to_tell": 2}}, "rev-vdW-DF2 against r²SCAN+rVV10": {"on_each_member's_sign": {"agree": 6, "disagree": 0}, "on_each_pair's_order": {"agree": 13, "disagree": 0, "too_close_to_tell": 2}, "mean_difference": 0.0667, "mean_absolute_difference_as_percent_of_the_mean_size": 13.3, "mean_absolute_difference_in_changes_between_members_as_percent_of_their_mean_size": 15.9}, "RPBE-D3 against r²SCAN+rVV10": {"on_each_member's_sign": {"agree": 6, "disagree": 0}, "on_each_pair's_order": {"agree": 13, "disagree": 0, "too_close_to_tell": 2}, "mean_difference": 0.0433, "mean_absolute_difference_as_percent_of_the_mean_size": 8.7, "mean_absolute_difference_in_changes_between_members_as_percent_of_their_mean_size": 11.5}, "HSE06-D3 against r²SCAN+rVV10": {"on_each_member's_sign": {"agree": 6, "disagree": 0}, "on_each_pair's_order": {"agree": 13, "disagree": 0, "too_close_to_tell": 2}, "mean_difference": -0.04, "mean_absolute_difference_as_percent_of_the_mean_size": 8.0, "mean_absolute_difference_in_changes_between_members_as_percent_of_their_mean_size": 15.9}, "ωB97M-V against r²SCAN+rVV10": {"on_each_member's_sign": {"agree": 6, "disagree": 0}, "on_each_pair's_order": {"agree": 13, "disagree": 0, "too_close_to_tell": 2}, "mean_difference": -0.0217, "mean_absolute_difference_as_percent_of_the_mean_size": 4.3, "mean_absolute_difference_in_changes_between_members_as_percent_of_their_mean_size": 10.2}}}]}